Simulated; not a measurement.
{"formula": "LiCa2AtO6", "space_group": "R-3", "property": "effective masses", "method": {"name": "r²SCAN without spin–orbit coupling or phonons, as the bare bands' conductivity masses, averaged over each edge's carriers at 300 K", "program": "The DFT code and BoltzTraP2 26.3.1"}, "notes": ["A carrier's mass is the harmonic mean over directions.", "The distance to the next band is the least at one k-point, among the states within 0.1 eV of the edge.", "Spin–orbit coupling on its heavy atoms can change the masses markedly.", "Coordinates of k are in the reciprocal axes of the conventional cell.", "The remaining notes are on the crystal's structure and ground state.", "Nearly all the compounds of At from which the hull is built are copies of like elements' compounds, so a missing competing phase is likelier than usual.", "Spin–orbit coupling, left out unless a result names it, is strong in At. In our r²SCAN tests it raised four astatides' formation energies by 0.2 eV per At atom, lowered KAtF₄'s by as much, and narrowed the astatides' gaps by up to 0.9 eV.", "The gap in r²SCAN is typically 20 to 30% too narrow, by our tests."], "caution": "Some of these results are doubtful; see the notes after them.", "values": {"electron_mass_mₑ": 0.99, "electron_masses_by_direction_mₑ": {"in the ab plane": 1.4, "along c": 0.64}, "electron_density_of_states_mass_mₑ": 0.99, "effective_density_of_conduction_states_at_300_K_per_cm3": 2.5e+19, "conduction_bottom_at": "Γ", "distance_to_the_next_conduction_band_eV": 4.2, "hole_mass_mₑ": 3.5, "hole_masses_by_direction_mₑ": {"in the ab plane": 3.2, "along c": 4.3}, "hole_density_of_states_mass_mₑ": 11, "effective_density_of_valence_states_at_300_K_per_cm3": 9.2e+20, "valence_top_at": "zone-boundary point k = (0.5, 0, 0.5)", "distance_to_the_next_valence_band_eV": 0.05}, "structure": {"cell": {"a": 5.668, "c": 13.551}, "sites": [["Li", "3a", 0, 0, 0], ["Ca", "6c", 0, 0, 0.2575], ["At", "3b", 0, 0, 0.5], ["O", "18f", 0.0211, 0.4196, 0.2514]], "relaxed_in": "r²SCAN", "starting_structure": "a guess, made by putting other elements into another crystal's structure, with its cell estimated from like compounds, by learned potentials and a fit to DFT's volumes"}, "ground_state": {"method": "r²SCAN", "program": "dft", "energy_above_hull_meV_per_atom": 39, "magnetic_order": "none"}, "notes_on_the_results": {"on_the_method": {"known_error": "We have no test on bands as narrow as its holes', whose masses depend strongly on the functional, and whose real carriers often hop as small polarons, while in our tests the electrons' masses of 12 semiconductors were 8% off HSE06's."}}, "run_times": {"this_property": ["r²SCAN single point with band energies (10 atoms, 4×4×4 k-mesh, bands at 74 k-points): 19 s on 4 vCPUs (Intel Xeon).", "r²SCAN single point with band energies, 4 runs (10 atoms, 4×4×4 k-mesh): from 8 s (bands at 301 k-points) to 14 s (bands at 320 k-points) on 16 vCPUs (Intel Xeon), summing to 38 s.", "BoltzTraP2, band interpolation and Boltzmann transport (10 atoms, 5 bands, 598 irreducible k-points): 7 s on 4 vCPUs (AMD EPYC).", "Together these used 12 vCPU-minutes."]}}